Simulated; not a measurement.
{"material": "Fd-3m ScNi₂(110) on P2₁2₁2₁ KAs(001)", "family": "metals on semiconductors and insulators", "design": {"substrate": "KAs", "film": "ScNi2", "fit": 1}, "method": "One abrupt interface between two stoichiometric slabs in vacuum, at 0 K, with the film strained to the substrate. Indices are on the axes of each space group's standard setting. Each crystal was relaxed beforehand in r²SCAN+rVV10 in VASP. The learned potential PET-MAD ranked its faces and endings, and with D3 chose the arrangement, and but for magnetic metals and some other magnets set the film's thinning and inner displacements and each slab's far face, which DFT holds as they are. r²SCAN+rVV10 in our DFT code (PAW, 480 eV, dipole correction) relaxed up to 6 Å on each side of the interface, and the same atoms of each slab alone, for up to three pairs of endings. The values are those of the pair with the highest work of separation less the cost of its two cuts, which is the potential's less what the bare slabs gain in DFT. Band edges are those of the unstrained bulk crystals in HSE06, plus any spin–orbit shift from r²SCAN in VASP, lined up by the atoms' potentials in each slab's middle, and followed to the interface along any field there.", "check_against_measurements": {"summary": "The barriers were compared with published measurements on 249 pairs, whatever face was measured and with a pair's two barriers related by its measured gap, and were 0.45 eV off for electrons and 0.53 for holes (root mean square), with the largest misses on wide gaps. Their differences between two substrates under one metal beat predicting none, though for electrons only narrowly without the gaps of over 5 eV, but those between two metals on one substrate didn't: they were 0.44 eV off against 0.38, though 70% of those measured at 0.2 eV or more had the right sign. The works were compared with those of 62 pairs, mostly from liquid drops on ceramics or glass and then raised by 28% (the median by which the solid metals' calculated surface energies exceed their liquids' measured surface tensions), and were 0.76 J/m² too high on average, most of all on nitrides, SiC and diamond, and their differences were worse than predicting none (1.04 against 0.54 J/m²). The dipole is unchecked. Where two metals' barriers were calculated to differ by 0.65 eV or more, the measured difference was typically a third of that, so a ranking of metals is the calculation's, and may not hold in real contacts. The 25 electron barriers that were calculated at 0.6 eV or less, with 1.5 eV or more for holes, were 0.5 eV too low on average. About a fifth of the library was added after this comparison: most of its magnets, ordered alloys and semimetals, every crystal of over 24 atoms, and those with Pr, Nd or a noble gas. Eleven electron barriers with those metals, seven of them Cr's, were then 0.77 eV off, or 0.43 without Cr on BN, which was 2.2 eV too low. Three more were stopped unfinished.", "properties": {"electron barrier": {"bar": "missed, with an error in a change of substrate of 0.63 eV, against a bar of 0.40 and 1.31 for predicting no change", "least_change_taken_as_resolved": "0.65 eV"}, "hole barrier": {"bar": "missed, with an error in a change of substrate of 0.80 eV, against a bar of 0.40 and 1.71 for predicting no change", "least_change_taken_as_resolved": "0.8 eV"}}, "failed": {"a barrier's change between two metals on one substrate": "an error of 0.44 eV, against a bar of 0.40 and 0.38 for predicting no change", "work of separation": "an error in a change of 1.04 J/m², against a bar of 0.45 and 0.54 for predicting no change"}}, "known_limit": "Against measurements of liquid metals on crystals with a gap, this method's works of separation did worse than predicting no change. They are those of ideal, clean faces, and can be many times the measured ones, above all on diamond, SiC and nitrides.", "warnings": ["Nothing tests how far the two crystals would react in time, or whether this interface could be grown. Other faces, endings or oxygen contents can give very different values."], "caution": "Some of these results are doubtful; see the notes after them.", "substrate": {"formula": "KAs", "space_group": "P2_12_12_1", "lattice_lengths_A": [6.401, 6.633, 11.551], "face": "(001)", "cells_in_the_ending": 1, "outer_planes_before_relaxing": "K, As at 1.2 Å, K at 1.5 Å, As at 2.1 Å", "on_the_relaxed_bare_face": "each element's outermost atom lies at a depth of 0.0 Å for K and 1.0 Å for As", "hse06_gap_eV": 1.35, "r2scan_rvv10_gap_without_spin_orbit_coupling_eV": 1.0, "spin_orbit_coupling_included": true, "bare_ionisation_energy_eV": 2.16, "bare_electron_affinity_eV": 0.82}, "film": {"formula": "ScNi2", "space_group": "Fd-3m", "lattice_lengths_A": [6.838, 6.838, 6.838], "face": "(110)", "cells_in_the_ending": 1, "outer_planes_before_relaxing": "Ni₂, Sc₂Ni₂ at 1.2 Å, Ni₂ at 2.4 Å", "on_the_relaxed_bare_face": "each element's outermost atom lies at a depth of 0.0 Å for Ni and 0.9 Å for Sc", "note": "The lattice lengths are the unstrained crystal's, and the bare levels the strained film's.", "bare_work_function_eV": 4.28}, "fit": "4 cells of ScNi₂(110) on 3 of KAs(001), with [001] along [010], in 127.4 Å² and 216 atoms; the film is strained by −0.7% and −3.0% in the plane and +1.9% along its normal", "values": {"electron_barrier_eV": 0.89, "hole_barrier_eV": 0.46, "work_of_separation_J_per_m2": 2.1, "shortest_distance_across_A": 2.32, "interface_dipole_eV": 2.57}, "standard_errors": {}, "definitions": {"electron_barrier_eV": "The substrate's conduction edge less the Fermi level.", "hole_barrier_eV": "The Fermi level less the substrate's valence edge.", "work_of_separation_J_per_m2": "The energy to part the interface into two relaxed slabs, with the film still strained.", "shortest_distance_across_A": "The shortest distance between an atom of the substrate and one of the film.", "interface_dipole_eV": "How far joining raises the film's levels against the substrate's, from where a common vacuum level puts them."}, "search": ["the learned potential PET-MAD, with D3's dispersion, relaxed 32 placings of 3 pairs of endings, and has a work of separation of 2.31 J/m² for this one", "KAs ends, before relaxing and in one cell of its face, in K, As at 1.2 Å, K at 1.5 Å, As at 2.1 Å", "ScNi₂ ends, before relaxing and in one cell of its face, in Ni₂, Sc₂Ni₂ at 1.2 Å, Ni₂ at 2.4 Å"], "other_endings": ["in the same DFT with ScNi₂ ending in Ni, Sc₂Ni₂ at 1.2 Å, Ni₂ at 2.4 Å (the cut goes through a plane of Ni₂, and leaves it partly filled, with Ni), which ranks 0.33 J/m² behind: electron barrier 0.91 eV, hole barrier 0.44 eV, dipole +2.35 eV and work of separation 1.75 J/m², with a bare work function of 4.08 eV for ScNi₂ and Ni–As nearest across (its joined cell's furthest atom, of As, moved 2.55 Å; less sure, for a rearranged joined cell and the start of a reaction or of mixing)"], "bonding": "shortest distance across 2.32 Å (Ni–As, the film's atom first); contacts within 1.17 times their covalent radii and 0.7 Å of both atoms' shortest: Ni–As 13.3 per nm² at 2.32–2.71 Å, Sc–As 7.1 per nm² at 2.68–3.00 Å, Ni–K 4.7 per nm² at 2.92–3.65 Å", "structure": {"cell_A": [[0.0, 6.633, 0.0], [-19.204, 0.0, 0.0], [0.0, 0.0, 48.0]], "symbols": "K As K As As K As K K As K As As K As K K As K As As K As K K As K As As K As K K As K As As K As K K As K As As K As K K As K As As K As K K As K As As K As K K As K As As K As K K As K As As K As K K As K As As K As K K As K As As K As K Sc Sc Ni Ni Ni Ni Sc Sc Ni Ni Ni Ni Sc Sc Ni Ni Ni Ni Sc Sc Ni Ni Ni Ni Sc Sc Ni Ni Ni Ni Sc Sc Ni Ni Ni Ni Sc Sc Ni Ni Ni Ni Sc Sc Ni Ni Ni Ni Sc Sc Ni Ni Ni Ni Sc Sc Ni Ni Ni Ni Sc Sc Ni Ni Ni Ni Sc Sc Ni Ni Ni Ni Sc Sc Ni Ni Ni Ni Sc Sc Ni Ni Ni Ni Sc Sc Ni Ni Ni Ni Sc Sc Ni Ni Ni Ni Sc Sc Ni Ni Ni Ni Sc Sc Ni Ni Ni Ni Sc Sc Ni Ni Ni Ni Sc Sc Ni Ni Ni Ni", "substrate_atoms": 96, "positions_from_the_learned_potential_A": [[-8.61, 2.47, 7.01], [-11.75, 2.15, 8.09], [-6.82, 5.92, 8.49], [-10.14, 0.42, 8.93], [-6.97, 2.9, 9.81], [-10.19, 4.04, 10.32], [-8.52, 1.17, 10.68], [-11.7, 0.99, 11.84], [-7.49, 4.33, 12.69], [-10.69, 4.49, 13.85], [-8.98, 0.72, 14.21], [-12.21, 6.21, 14.79], [-9.01, 3.74, 15.54], [-12.18, 2.6, 16.13], [-7.49, 5.46, 16.48], [-10.69, 5.62, 17.64], [-8.52, 2.3, 18.47], [-11.71, 2.14, 19.63], [-7.02, 5.91, 19.98], [-10.2, 0.42, 20.57], [-7.0, 2.9, 21.32], [-10.22, 4.04, 21.9], [-8.51, 1.17, 22.26], [-11.72, 1.01, 23.42], [-7.43, 4.66, 24.08], [-10.58, 4.46, 25.2], [-9.11, 1.25, 25.7], [-11.89, 5.81, 26.73], [-8.36, 2.11, 28.86], [-11.94, 2.39, 27.59], [-5.41, 5.75, 29.02], [-8.67, 5.43, 27.91], [-2.21, 2.47, 7.01], [-5.35, 2.15, 8.09], [-0.42, 5.92, 8.49], [-3.74, 0.42, 8.93], [-0.57, 2.9, 9.81], [-3.79, 4.04, 10.32], [-2.11, 1.17, 10.68], [-5.29, 0.99, 11.84], [-1.09, 4.33, 12.69], [-4.29, 4.49, 13.85], [-2.58, 0.72, 14.21], [-5.81, 6.21, 14.79], [-2.61, 3.74, 15.54], [-5.78, 2.6, 16.13], [-1.09, 5.46, 16.48], [-4.29, 5.62, 17.64], [-2.11, 2.3, 18.47], [-5.31, 2.14, 19.63], [-0.62, 5.91, 19.98], [-3.79, 0.42, 20.57], [-0.59, 2.9, 21.32], [-3.82, 4.04, 21.9], [-2.11, 1.17, 22.26], [-5.31, 1.01, 23.42], [-1.04, 4.68, 24.08], [-4.2, 4.67, 25.08], [-2.69, 1.29, 25.72], [-5.58, 6.08, 26.47], [-2.84, 2.4, 28.86], [-5.64, 2.71, 27.32], [-18.49, 6.06, 29.16], [-2.35, 5.38, 27.89], [-15.01, 2.47, 7.01], [-18.15, 2.15, 8.09], [-13.22, 5.92, 8.49], [-16.54, 0.42, 8.93], [-13.37, 2.9, 9.81], [-16.59, 4.04, 10.32], [-14.92, 1.17, 10.68], [-18.1, 0.99, 11.84], [-13.89, 4.33, 12.69], [-17.09, 4.49, 13.85], [-15.38, 0.72, 14.21], [-18.61, 6.21, 14.79], [-15.41, 3.74, 15.54], [-18.58, 2.6, 16.13], [-13.89, 5.46, 16.48], [-17.09, 5.62, 17.64], [-14.92, 2.3, 18.47], [-18.11, 2.14, 19.63], [-13.42, 5.91, 19.98], [-16.6, 0.42, 20.57], [-13.4, 2.9, 21.32], [-16.62, 4.04, 21.9], [-14.91, 1.17, 22.26], [-18.12, 1.01, 23.42], [-13.84, 4.65, 24.2], [-17.07, 4.71, 25.21], [-15.69, 1.38, 25.73], [-18.51, 6.17, 26.51], [-15.2, 2.21, 28.85], [-18.5, 2.72, 27.6], [-11.76, 5.08, 29.28], [-15.2, 5.43, 27.96], [-16.45, 3.23, 40.99], [-18.86, 1.29, 40.99], [-0.86, 5.58, 40.83], [-17.66, 5.57, 40.83], [-18.86, 3.81, 39.93], [-16.46, 0.71, 39.93], [-18.86, 6.4, 38.55], [-16.46, 4.75, 38.55], [-17.66, 2.26, 38.62], [-0.86, 2.26, 38.62], [-16.46, 0.61, 37.39], [-18.86, 3.91, 37.39], [-16.46, 3.1, 36.17], [-18.86, 1.42, 36.17], [-0.85, 5.58, 36.17], [-17.66, 5.57, 36.17], [-18.86, 3.92, 34.97], [-16.46, 0.6, 34.96], [-18.85, 6.44, 33.71], [-16.47, 4.72, 33.71], [-17.66, 2.26, 33.75], [-0.86, 2.27, 33.77], [-16.44, 0.66, 32.51], [-18.86, 3.9, 32.56], [-16.45, 3.22, 31.08], [-18.83, 1.4, 31.15], [-0.85, 5.63, 31.38], [-17.62, 5.6, 31.39], [-18.86, 3.98, 30.22], [-16.57, 0.69, 30.07], [-2.05, 3.23, 40.99], [-4.45, 1.29, 40.99], [-5.66, 5.58, 40.83], [-3.26, 5.57, 40.83], [-4.46, 3.81, 39.93], [-2.06, 0.71, 39.93], [-4.45, 6.4, 38.55], [-2.05, 4.75, 38.55], [-3.26, 2.26, 38.62], [-5.66, 2.26, 38.62], [-2.06, 0.61, 37.39], [-4.46, 3.91, 37.39], [-2.06, 3.1, 36.17], [-4.46, 1.42, 36.17], [-5.66, 5.58, 36.17], [-3.26, 5.57, 36.17], [-4.47, 3.93, 34.94], [-2.07, 0.61, 34.98], [-4.48, 6.47, 33.64], [-2.07, 4.78, 33.73], [-3.26, 2.28, 33.75], [-5.66, 2.26, 33.7], [-2.06, 0.64, 32.56], [-4.45, 3.87, 32.48], [-2.03, 3.2, 31.27], [-4.44, 1.29, 30.89], [-5.68, 5.54, 31.33], [-3.24, 5.62, 31.37], [-4.37, 3.89, 30.05], [-1.91, 0.76, 30.19], [-6.85, 3.23, 40.99], [-9.25, 1.29, 40.99], [-10.46, 5.58, 40.83], [-8.06, 5.57, 40.83], [-9.26, 3.81, 39.93], [-6.86, 0.71, 39.93], [-9.25, 6.4, 38.55], [-6.85, 4.75, 38.55], [-8.06, 2.26, 38.62], [-10.46, 2.26, 38.62], [-6.86, 0.61, 37.39], [-9.26, 3.91, 37.39], [-6.86, 3.1, 36.17], [-9.26, 1.42, 36.17], [-10.46, 5.58, 36.17], [-8.06, 5.57, 36.17], [-9.25, 3.9, 34.97], [-6.85, 0.59, 34.94], [-9.23, 6.39, 33.74], [-6.84, 4.69, 33.66], [-8.06, 2.24, 33.73], [-10.46, 2.25, 33.77], [-6.86, 0.63, 32.47], [-9.26, 3.87, 32.55], [-6.88, 3.18, 30.98], [-9.29, 1.3, 31.24], [-10.46, 5.53, 31.37], [-8.09, 5.53, 31.38], [-9.48, 3.72, 30.16], [-6.9, 0.62, 30.03], [-11.65, 3.23, 40.99], [-14.05, 1.29, 40.99], [-15.26, 5.58, 40.83], [-12.86, 5.57, 40.83], [-14.06, 3.81, 39.93], [-11.66, 0.71, 39.93], [-14.06, 6.4, 38.55], [-11.66, 4.75, 38.55], [-12.86, 2.26, 38.62], [-15.26, 2.26, 38.62], [-11.66, 0.61, 37.39], [-14.06, 3.91, 37.39], [-11.66, 3.1, 36.17], [-14.06, 1.42, 36.17], [-15.26, 5.58, 36.17], [-12.86, 5.57, 36.17], [-14.06, 3.92, 34.97], [-11.66, 0.6, 34.98], [-14.07, 6.42, 33.72], [-11.67, 4.75, 33.74], [-12.86, 2.26, 33.76], [-15.26, 2.26, 33.75], [-11.67, 0.6, 32.57], [-14.07, 3.89, 32.55], [-11.69, 3.1, 31.28], [-14.07, 1.3, 31.14], [-15.26, 5.57, 31.39], [-12.89, 5.55, 31.35], [-13.92, 3.75, 30.14], [-11.65, 0.62, 30.22]], "relaxed_positions_A": [[-8.61, 2.47, 7.01], [-11.75, 2.15, 8.09], [-6.82, 5.92, 8.49], [-10.14, 0.42, 8.93], [-6.97, 2.9, 9.81], [-10.19, 4.04, 10.32], [-8.52, 1.17, 10.68], [-11.7, 0.99, 11.84], [-7.49, 4.33, 12.69], [-10.69, 4.49, 13.85], [-8.98, 0.72, 14.21], [-12.21, 6.21, 14.79], [-9.01, 3.74, 15.54], [-12.18, 2.6, 16.13], [-7.49, 5.46, 16.48], [-10.69, 5.62, 17.64], [-8.52, 2.3, 18.47], [-11.71, 2.14, 19.63], [-7.02, 5.91, 19.98], [-10.2, 0.42, 20.57], [-7.0, 2.9, 21.32], [-10.22, 4.04, 21.9], [-8.51, 1.17, 22.26], [-11.72, 1.01, 23.42], [-7.44, 4.66, 24.05], [-10.63, 4.51, 25.21], [-9.12, 1.26, 25.68], [-11.92, 5.87, 26.73], [-8.36, 2.09, 28.87], [-11.95, 2.46, 27.59], [-5.41, 5.76, 29.01], [-8.67, 5.43, 27.93], [-2.21, 2.47, 7.01], [-5.35, 2.15, 8.09], [-0.42, 5.92, 8.49], [-3.74, 0.42, 8.93], [-0.57, 2.9, 9.81], [-3.79, 4.04, 10.32], [-2.11, 1.17, 10.68], [-5.29, 0.99, 11.84], [-1.09, 4.33, 12.69], [-4.29, 4.49, 13.85], [-2.58, 0.72, 14.21], [-5.81, 6.21, 14.79], [-2.61, 3.74, 15.54], [-5.78, 2.6, 16.13], [-1.09, 5.46, 16.48], [-4.29, 5.62, 17.64], [-2.11, 2.3, 18.47], [-5.31, 2.14, 19.63], [-0.62, 5.91, 19.98], [-3.79, 0.42, 20.57], [-0.59, 2.9, 21.32], [-3.82, 4.04, 21.9], [-2.11, 1.17, 22.26], [-5.31, 1.01, 23.42], [-1.04, 4.68, 24.05], [-4.23, 4.69, 25.07], [-2.69, 1.33, 25.67], [-5.58, 6.11, 26.46], [-2.77, 2.44, 28.86], [-5.63, 2.73, 27.34], [-18.55, 6.07, 29.18], [-2.38, 5.43, 27.85], [-15.01, 2.47, 7.01], [-18.15, 2.15, 8.09], [-13.22, 5.92, 8.49], [-16.54, 0.42, 8.93], [-13.37, 2.9, 9.81], [-16.59, 4.04, 10.32], [-14.92, 1.17, 10.68], [-18.1, 0.99, 11.84], [-13.89, 4.33, 12.69], [-17.09, 4.49, 13.85], [-15.38, 0.72, 14.21], [-18.61, 6.21, 14.79], [-15.41, 3.74, 15.54], [-18.58, 2.6, 16.13], [-13.89, 5.46, 16.48], [-17.09, 5.62, 17.64], [-14.92, 2.3, 18.47], [-18.11, 2.14, 19.63], [-13.42, 5.91, 19.98], [-16.6, 0.42, 20.57], [-13.4, 2.9, 21.32], [-16.62, 4.04, 21.9], [-14.91, 1.17, 22.26], [-18.12, 1.01, 23.42], [-13.84, 4.65, 24.15], [-17.09, 4.71, 25.2], [-15.67, 1.39, 25.69], [-18.5, 6.19, 26.51], [-15.2, 2.21, 28.87], [-18.5, 2.71, 27.6], [-11.78, 5.1, 29.29], [-15.26, 5.44, 27.96], [-16.45, 3.22, 41.03], [-18.85, 1.29, 41.03], [-0.85, 5.57, 40.88], [-17.65, 5.57, 40.87], [-18.86, 3.81, 39.97], [-16.46, 0.7, 39.97], [-18.85, 6.39, 38.59], [-16.45, 4.75, 38.59], [-17.65, 2.26, 38.67], [-0.85, 2.25, 38.67], [-16.45, 0.61, 37.44], [-18.85, 3.9, 37.44], [-16.45, 3.1, 36.22], [-18.85, 1.41, 36.22], [-0.85, 5.58, 36.22], [-17.65, 5.57, 36.21], [-18.85, 3.92, 35.0], [-16.45, 0.6, 35.0], [-18.85, 6.42, 33.75], [-16.46, 4.71, 33.75], [-17.65, 2.25, 33.77], [-0.85, 2.28, 33.78], [-16.45, 0.61, 32.56], [-18.84, 3.9, 32.58], [-16.44, 3.21, 31.12], [-18.84, 1.38, 31.21], [-0.85, 5.63, 31.4], [-17.62, 5.58, 31.37], [-18.88, 3.94, 30.22], [-16.55, 0.71, 30.11], [-2.04, 3.22, 41.03], [-4.45, 1.29, 41.03], [-5.65, 5.57, 40.88], [-3.25, 5.57, 40.87], [-4.45, 3.81, 39.97], [-2.05, 0.7, 39.97], [-4.45, 6.39, 38.59], [-2.05, 4.75, 38.59], [-3.25, 2.26, 38.67], [-5.65, 2.25, 38.67], [-2.05, 0.61, 37.44], [-4.45, 3.9, 37.44], [-2.05, 3.1, 36.22], [-4.45, 1.41, 36.22], [-5.65, 5.58, 36.22], [-3.25, 5.57, 36.21], [-4.46, 3.92, 34.98], [-2.06, 0.63, 35.01], [-4.49, 6.48, 33.65], [-2.09, 4.78, 33.79], [-3.25, 2.28, 33.77], [-5.66, 2.26, 33.73], [-2.05, 0.63, 32.58], [-4.45, 3.88, 32.51], [-2.03, 3.21, 31.31], [-4.42, 1.28, 30.85], [-5.68, 5.54, 31.34], [-3.23, 5.62, 31.4], [-4.33, 3.9, 30.07], [-1.9, 0.75, 30.2], [-6.85, 3.22, 41.03], [-9.25, 1.29, 41.03], [-10.45, 5.57, 40.88], [-8.05, 5.57, 40.87], [-9.25, 3.81, 39.97], [-6.85, 0.7, 39.97], [-9.25, 6.39, 38.59], [-6.85, 4.75, 38.59], [-8.05, 2.26, 38.67], [-10.45, 2.25, 38.67], [-6.85, 0.61, 37.44], [-9.25, 3.9, 37.44], [-6.85, 3.1, 36.22], [-9.25, 1.41, 36.22], [-10.45, 5.58, 36.22], [-8.05, 5.57, 36.21], [-9.25, 3.89, 35.01], [-6.85, 0.6, 34.98], [-9.22, 6.38, 33.79], [-6.82, 4.68, 33.69], [-8.05, 2.24, 33.75], [-10.45, 2.24, 33.78], [-6.85, 0.62, 32.51], [-9.26, 3.89, 32.59], [-6.87, 3.18, 31.01], [-9.29, 1.27, 31.26], [-10.46, 5.52, 31.37], [-8.08, 5.53, 31.42], [-9.42, 3.71, 30.2], [-6.91, 0.62, 30.08], [-11.65, 3.22, 41.03], [-14.05, 1.29, 41.03], [-15.25, 5.57, 40.88], [-12.85, 5.57, 40.87], [-14.06, 3.81, 39.97], [-11.65, 0.7, 39.97], [-14.05, 6.39, 38.59], [-11.65, 4.75, 38.59], [-12.85, 2.26, 38.67], [-15.26, 2.25, 38.67], [-11.65, 0.61, 37.44], [-14.05, 3.9, 37.44], [-11.65, 3.1, 36.22], [-14.05, 1.41, 36.22], [-15.25, 5.58, 36.22], [-12.85, 5.57, 36.21], [-14.06, 3.9, 35.01], [-11.66, 0.59, 35.0], [-14.06, 6.42, 33.76], [-11.65, 4.75, 33.76], [-12.86, 2.26, 33.77], [-15.26, 2.25, 33.76], [-11.66, 0.6, 32.57], [-14.06, 3.91, 32.58], [-11.68, 3.12, 31.3], [-14.05, 1.28, 31.16], [-15.26, 5.57, 31.42], [-12.89, 5.56, 31.36], [-13.94, 3.76, 30.15], [-11.65, 0.65, 30.19]], "largest_force_eV_per_A": 0.034}, "notes_on_the_results": {"warnings": ["The joined cell has rearranged, moving an atom of As in KAs by 2.5 Å, and another search could end elsewhere.", "The crystals have begun to react or mix, and the values include that. These atoms have lost at least half of their shortest bonds to their own crystal, and are bonded to the other: 6 As of KAs (from As to Ni)."]}, "run_times": ["structure search with the learned potential PET-MAD and D3 (216 atoms): 512 s on 16 vCPUs (AMD EPYC).", "r²SCAN+rVV10 potentials and edges of a bulk crystal in our DFT code (16 atoms): 16 s on 16 vCPUs (Intel Xeon).", "HSE06 band edges of a bulk crystal in our DFT code (16 atoms): 13 s on 16 vCPUs (AMD EPYC).", "r²SCAN+rVV10 relaxation of a slab in our DFT code, 2 runs (216 atoms): 902 to 1,505 s each on 60 vCPUs (AMD EPYC).", "r²SCAN+rVV10 single point of a slab in our DFT code, 2 runs (216 atoms): 599 to 829 s each on 60 vCPUs (Intel Xeon).", "r²SCAN+rVV10 relaxation of a slab in our DFT code, 3 runs (96 to 120 atoms): 286 to 703 s each on 16 vCPUs (Intel Xeon).", "r²SCAN+rVV10 single point of a slab in our DFT code, 3 runs (96 to 120 atoms): 248 to 323 s each on 16 vCPUs (Intel Xeon)."]}